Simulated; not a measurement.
{"property": "nucleation of a metal on a surface: a small cluster, flat against heaped", "metal": "Bi", "atoms": 3, "substrate": "bare RuAl(110)", "series": ["Bi clusters on bare RuAl(110), by the number of atoms", "Clusters of 3 atoms on bare RuAl(110), by the metal", "Clusters of 3 Bi atoms, by the substrate"], "slab": "The slab was cut from the bulk crystal, with 4 atomic layers. The lowest 2 are held at the bulk's places. Its cell has 64 atoms. In r²SCAN+rVV10 this slab is slightly lower with weak magnetic moments, which may be an artefact of the functional.", "method": "Plane-wave PAW DFT, with a dipole correction, a 3×3 k-mesh and 0.15 eV of Gaussian smearing, from which the energies are extrapolated to none. PBEsol (cutoff 420 eV) chose the structures. r²SCAN+rVV10 (450 eV) and RPBE (420 eV) relaxed those again wherever they give a value, with no wider search. All are on r²SCAN+rVV10's lattice. In the DFT code each final energy had a search for lower electronic states with collinear spins, which doesn't try every magnetic order. There is no spin–orbit, zero-point or thermal term, and no vibrations were calculated. The free atom is in each method's lowest state, which needn't be the real atom's.", "search": "The learned potentials PET-MAD-S v1.6.0 and PET-OMat-S v1.0.0 (with D3) and a third one relaxed 370 random, grown and altered starts, and any that split or came within 4.3 Å of its periodic image was dropped. PBEsol at 420 eV on a 2×2 k-mesh shifted off Γ began to relax 13 of their low structures, and went on with 6, of which 4 had the full settings. A potential also chose some of the relaxations' steps, but every structure here ends on DFT's own forces (at most 0.06 eV/Å, or 0.08 in the other relaxed methods).", "definitions": "A cluster is heaped if an atom sits on top of others, or stands over 1.2 Å above one and clearly further from the slab, so an upright one counts. Any other is called flat, and can be tilted, puckered or even three-dimensional. Either may be a saddle. One under which a bond of the slab has parted counts apart, as reacted. Reactions, alloying and defects weren't searched for. But for their difference, the energies are of the lower of flat and heaped, and a positive binding is a gain.", "known_errors": "This method missed our own marks against measurements. In r²SCAN+rVV10, dimers' binding on metals had a median error of 47% (0.09 eV; always guessing the measured median gives 34%), too strong in 6 of 14, with the right sign in 10 of 11 changes over 0.1 eV. Lone atoms' binding, nearly all on metals, had a median error of 26% (0.53 eV; always guessing the measured median gives 15%), too strong in 21 of 26, with the right sign in 48 of 62 changes over 0.1 eV. Whether the flat cluster of six is the lower gave the observed wetting in 50 of 59 pairs, and wrongly said 'wets' in 9 and 'does not wet' in 0, while guessing that metals alone are wetted gets 50. No nitride, silica or passivated face was among these. A search of twice the effort from another seed, on 25 random pairs of this sort, ended over 0.1 eV lower for 8 of 129 structures and as much higher for 1 (by at most 1.2 eV, or 11% of that one's binding against free atoms). It found 6 forms that the first hadn't, and missed 3. With a denser mesh (and a metal one layer thicker) or a wider sheet, the binding per atom of 12 clusters of four against free atoms moved by at most 0.09 eV (2%). Heaped less flat moved by at most 0.11 eV (10% of its mean size), but for one case whose new search missed the lowest heap, by 2.0 eV.", "doubts": ["Some of these results are doubtful; see the notes after them."], "energies_eV": {"heaped less flat, for the whole cluster (positive if flat is lower)": {"PBEsol": 2.81, "r²SCAN+rVV10": 2.88, "RPBE": 2.4}, "binding per atom, against lone adatoms": {"PBEsol": 0.05, "r²SCAN+rVV10": 0.04, "RPBE": 0.03}, "binding of the last atom, against a lone adatom": {"PBEsol": 0.05, "r²SCAN+rVV10": 0.07, "RPBE": 0.04}, "binding per atom, against free atoms": {"PBEsol": 4.25, "r²SCAN+rVV10": 3.9, "RPBE": 3.25}}, "agreement_on_the_sign": {"heaped less flat, for the whole cluster (positive if flat is lower)": "all 3 methods agree", "binding per atom, against lone adatoms": "too close to tell, as a value is within 0.04 eV of zero"}, "changes_of_form": ["Of the heaped structures that PBEsol followed, 3 became flat. So the one that is given may be barely stable, or a saddle."], "structures_in_PBEsol": {"surface_cell_ang": [[11.91, 0.0], [-5.95, 8.42]], "flat": {"shape": "planar", "raised_atoms": 0, "distances_between_neighbours_ang": [3.38, 3.42], "each_atom's_nearest_in_the_slab_ang": ["Ru 2.64, Ru 2.71", "Ru 2.69, Ru 2.79, Al 2.90", "Ru 2.70, Ru 2.71, Al 2.87"], "heights_over_the_clean_slab's_highest_atom_but_H_ang": [2.24, 2.28, 2.19], "largest_move_of_a_slab_atom_but_H_ang": 0.15, "bader_charge_e": 0.25, "atoms'_Hirshfeld_moments_muB": [0.0, 0.0, 0.0], "moment_of_the_cell_muB": 0.0, "work_function_eV": 4.31, "binding_within_the_cluster_lifted_off_and_frozen_eV": 2.92, "binding_of_that_frozen_cluster_to_the_slab_eV": 9.84, "distance_to_its_periodic_image_ang": 5.3, "atoms_from_its_middle_ang": ["Bi 2.18 1.47 0.00", "Bi -1.20 0.95 0.05", "Bi -0.98 -2.42 -0.05"], "nearest_slab_atoms_ang": ["Ru 3.60 1.41 -2.22", "Ru -2.54 1.45 -2.23", "Ru 0.60 -2.80 -2.21", "Ru -2.57 -2.79 -2.20", "Ru 0.49 1.45 -2.12", "Al -0.99 -0.69 -2.34", "Al 2.00 3.50 -2.26", "Al 2.00 -0.66 -2.24", "Al -0.98 -4.84 -2.23"]}, "heaped": {"shape": "planar", "raised_atoms": 1, "distances_between_neighbours_ang": [2.9, 2.9, 3.56], "each_atom's_nearest_in_the_slab_ang": ["Ru 4.45", "Ru 2.61, Ru 2.79", "Ru 2.61, Ru 2.79"], "heights_over_the_clean_slab's_highest_atom_but_H_ang": [4.61, 2.32, 2.32], "largest_move_of_a_slab_atom_but_H_ang": 0.19, "bader_charge_e": 0.25, "atoms'_Hirshfeld_moments_muB": [0.0, 0.0, 0.0], "moment_of_the_cell_muB": 0.0, "work_function_eV": 4.15, "binding_within_the_cluster_lifted_off_and_frozen_eV": 5.04, "binding_of_that_frozen_cluster_to_the_slab_eV": 4.92, "distance_to_its_periodic_image_ang": 8.4, "atoms_from_its_middle_ang": ["Bi 0.00 -0.02 1.53", "Bi -1.78 0.00 -0.76", "Bi 1.78 0.02 -0.76"], "nearest_slab_atoms_ang": ["Ru -3.02 0.02 -3.06", "Ru 3.02 0.01 -3.06", "Ru 0.00 0.02 -2.92", "Al -1.47 -2.11 -3.11", "Al 1.47 2.14 -3.11", "Al 1.48 -2.11 -3.11", "Al -1.48 2.14 -3.11"]}}, "lone_adatom": {"binding_against_the_free_atom_eV": {"PBEsol": 4.2, "r²SCAN+rVV10": 3.87, "RPBE": 3.22}, "in_PBEsol": {"each_atom's_nearest_in_the_slab_ang": ["Ru 2.64, Ru 2.64, Al 3.04, Al 3.04"], "heights_over_the_clean_slab's_highest_atom_but_H_ang": [2.16], "largest_move_of_a_slab_atom_but_H_ang": 0.11, "bader_charge_e": 0.13, "atoms'_Hirshfeld_moments_muB": [0.0], "moment_of_the_cell_muB": 0.0, "work_function_eV": 4.48}}, "free_atom's_unpaired_electrons": {"PBEsol": 3.0, "r²SCAN+rVV10": 3.0, "RPBE": 3.0}, "clean_slab_in_PBEsol": {"work_function_eV": 4.78}, "other_runs": "Those of the lone adatom, the clean slab and the other references are in this pair's record of two atoms, and each smaller cluster's in its own.", "notes_on_the_results": {"doubts": ["The program questioned the state or energy of the lone adatom in r²SCAN+rVV10 (unconfirmed_state), the heaped cluster in r²SCAN+rVV10 (unconfirmed_state) and the clean slab in r²SCAN+rVV10 (lower_energy_magnetic_state).", "The clean slab is magnetic in r²SCAN+rVV10, which may be an artefact, and the energies there include whatever of that magnetism the metal quenches."]}, "run_times": ["relaxations with a learned potential, and not DFT, 4 runs (67 atoms): 1 to 13 s each on one shared H100.", "search for a cluster's structures on the learned potential PET-MAD-S v1.6.0 (67 atoms): 300 s on 8 vCPUs (AMD EPYC).", "search for a cluster's structures on the learned potential PET-OMat-S v1.0.0 (67 atoms): 227 s on 8 vCPUs (AMD EPYC).", "PBEsol points of a first look at a cluster, in the DFT code, 8 runs (67 atoms): 9 to 11 s each on one H100.", "PBEsol points of a first look at a cluster (first steps chosen on PET-MAD-S v1.6.0, corrected to them), in the DFT code, 3 runs (67 atoms): 16 to 18 s each on one H100.", "PBEsol points of a first look at a cluster (first steps chosen on PET-OMat-S v1.0.0, corrected to them), in the DFT code, 2 runs (67 atoms): 17 to 22 s each on one H100.", "PBEsol points that relax a cluster, with the search for lower states (first steps chosen on PET-OMat-S v1.0.0, corrected to them), in the DFT code (67 atoms): 24 s on one H100.", "PBEsol points that relax a cluster, with the search for lower states, in the DFT code, 2 runs (67 atoms): 18 to 43 s each on one H100.", "PBEsol points that relax a cluster (first steps chosen on PET-OMat-S v1.0.0, corrected to them), in the DFT code (67 atoms): 32 s on one H100.", "PBEsol points that relax a cluster, with the search for lower states (first steps chosen on PET-MAD-S v1.6.0, corrected to them), in the DFT code (67 atoms): 56 s on one H100.", "r²SCAN+rVV10 points that relax a cluster, with the search for lower states (first steps chosen on PET-OMat-S v1.0.0, corrected to them), in the DFT code (67 atoms): 47 s on one H100.", "RPBE points that relax a cluster, with the search for lower states (first steps chosen on PET-OMat-S v1.0.0, corrected to them), in the DFT code (67 atoms): 23 s on one H100.", "PBEsol single points of a cluster lifted off its slab, with the search for lower states, in the DFT code, 2 runs (3 atoms): 8 to 9 s each on one H100.", "r²SCAN+rVV10 points that relax a cluster, with the search for lower states, in the DFT code (67 atoms): 86 s on one H100.", "RPBE points that relax a cluster, with the search for lower states, in the DFT code (67 atoms): 19 s on one H100."]}